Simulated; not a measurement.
{"formula": "Y3WO6(BO3)", "space_group": "P6_3", "property": "infrared spectrum", "method": {"name": "r²SCAN, from the harmonic vibrations at Γ and the Born charges", "program": "dft", "known_error": "In our tests of r²SCAN on 200 measured infrared and Raman lines of 41 crystals, half of the frequencies were within 1.6% and nine in ten within 7%, soft ones worst, but no intensity was compared with a measurement."}, "notes": ["By symmetry, the optical modes are 14E2, seen in Raman spectra alone; 13A + 13E1, seen in both Raman and infrared spectra; and 14B, seen in neither.", "Only a few kinds of bond are examined in naming a mode's motion, so it may also stretch others.", "The lines are at their harmonic, transverse frequencies. Stability away from Γ wasn't calculated. Intensities are areas, averaged over directions and for a mole of the formula as it's written. A relative one has the largest as 100, and is null where symmetry forbids the line. Brackets give the direction of the field that is absorbed. Only the main shares of the kinetic energy are given.", "The values leave out spin–orbit coupling.", "The remaining notes are on the crystal's structure and ground state.", "In a wide-gap oxide of Ti, V, Nb, Ta, Mo or W, the gap in r²SCAN is typically 0 to 15% below the measured edge of absorption, by our tests."], "structure": {"cell": {"a": 8.467, "c": 5.341}, "sites": [["Y", "6c", 0.0822, 0.3579, 0], ["W", "2b", "1/3", "2/3", 0.4587], ["B", "2a", 0, 0, 0.3329], ["O", "6c", 0.0556, 0.1819, 0.3424], ["O", "6c", 0.1331, 0.6175, 0.2252], ["O", "6c", 0.1982, 0.733, 0.6668]], "relaxed_in": "r²SCAN", "starting_structure": "a guess, made by putting other elements into another crystal's structure, and relaxing or resizing it with learned potentials"}, "values": {"infrared_active_lines": 26, "strongest_line_cm-1": 1344, "its_intensity_km_per_mol": 2360, "total_intensity_km_per_mol": 13416, "highest_polar_longitudinal_frequency_cm-1": 1382, "lines": [{"frequency_cm-1": 102, "symmetry": "B", "relative_intensity": null, "raman_active": false, "kinetic_energy": "W 62%, Y 19%, O 18%"}, {"frequency_cm-1": 110, "symmetry": "E2", "relative_intensity": null, "raman_active": true, "kinetic_energy": "W 51%, Y 42%"}, {"frequency_cm-1": 111, "symmetry": "A (∥ c)", "relative_intensity": 0, "raman_active": true, "kinetic_energy": "Y 50%, O 46%"}, {"frequency_cm-1": 117, "symmetry": "B", "relative_intensity": null, "raman_active": false, "kinetic_energy": "Y 57%, O 41%"}, {"frequency_cm-1": 119, "symmetry": "E1 (⊥ c)", "relative_intensity": 1, "raman_active": true, "kinetic_energy": "Y 62%, O 33%"}, {"frequency_cm-1": 132, "symmetry": "A (∥ c)", "relative_intensity": 0, "raman_active": true, "kinetic_energy": "O 52%, Y 40%"}, {"frequency_cm-1": 140, "symmetry": "E2", "relative_intensity": null, "raman_active": true, "kinetic_energy": "Y 76%, O 18%"}, {"frequency_cm-1": 149, "symmetry": "B", "relative_intensity": null, "raman_active": false, "kinetic_energy": "Y 64%, O 33%"}, {"frequency_cm-1": 157, "symmetry": "E1 (⊥ c)", "relative_intensity": 4, "raman_active": true, "kinetic_energy": "Y 89%"}, {"frequency_cm-1": 165, "symmetry": "A (∥ c)", "relative_intensity": 15, "raman_active": true, "kinetic_energy": "O 53%, Y 37%"}, {"frequency_cm-1": 168, "symmetry": "E2", "relative_intensity": null, "raman_active": true, "kinetic_energy": "Y 71%, O 21%"}, {"frequency_cm-1": 175, "symmetry": "E1 (⊥ c)", "relative_intensity": 17, "raman_active": true, "kinetic_energy": "Y 44%, O 31%, W 24%"}, {"frequency_cm-1": 207, "symmetry": "E2", "relative_intensity": null, "raman_active": true, "kinetic_energy": "Y 56%, O 37%"}, {"frequency_cm-1": 216, "symmetry": "A (∥ c)", "relative_intensity": 1, "raman_active": true, "kinetic_energy": "Y 47%, O 28%, W 25%"}, {"frequency_cm-1": 221, "symmetry": "E2", "relative_intensity": null, "raman_active": true, "kinetic_energy": "O 56%, Y 28%"}, {"frequency_cm-1": 221, "symmetry": "E1 (⊥ c)", "relative_intensity": 39, "raman_active": true, "kinetic_energy": "O 64%, Y 25%"}, {"frequency_cm-1": 234, "symmetry": "B", "relative_intensity": null, "raman_active": false, "kinetic_energy": "Y 75%, O 25%"}, {"frequency_cm-1": 254, "symmetry": "A (∥ c)", "relative_intensity": 26, "raman_active": true, "kinetic_energy": "O 53%, Y 35%"}, {"frequency_cm-1": 255, "symmetry": "B", "relative_intensity": null, "raman_active": false, "kinetic_energy": "O 90%", "motion": "turns BO₃ groups"}, {"frequency_cm-1": 256, "symmetry": "E2", "relative_intensity": null, "raman_active": true, "kinetic_energy": "O 76%"}, {"frequency_cm-1": 265, "symmetry": "E1 (⊥ c)", "relative_intensity": 4, "raman_active": true, "kinetic_energy": "O 71%, W 15%"}, {"frequency_cm-1": 278, "symmetry": "A (∥ c)", "relative_intensity": 5, "raman_active": true, "kinetic_energy": "O 60%, Y 30%"}, {"frequency_cm-1": 291, "symmetry": "B", "relative_intensity": null, "raman_active": false, "kinetic_energy": "Y 51%, O 36%"}, {"frequency_cm-1": 296, "symmetry": "E2", "relative_intensity": null, "raman_active": true, "kinetic_energy": "O 89%"}, {"frequency_cm-1": 303, "symmetry": "E1 (⊥ c)", "relative_intensity": 25, "raman_active": true, "kinetic_energy": "O 90%"}, {"frequency_cm-1": 308, "symmetry": "A (∥ c)", "relative_intensity": 0, "raman_active": true, "kinetic_energy": "O 83%"}, {"frequency_cm-1": 314, "symmetry": "B", "relative_intensity": null, "raman_active": false, "kinetic_energy": "O 80%, Y 19%"}, {"frequency_cm-1": 325, "symmetry": "E1 (⊥ c)", "relative_intensity": 29, "raman_active": true, "kinetic_energy": "O 86%"}, {"frequency_cm-1": 378, "symmetry": "E2", "relative_intensity": null, "raman_active": true, "kinetic_energy": "O 97%", "motion": "turns BO₃ groups"}, {"frequency_cm-1": 384, "symmetry": "B", "relative_intensity": null, "raman_active": false, "kinetic_energy": "O 79%, B 17%", "motion": "shifts BO₃ groups"}, {"frequency_cm-1": 393, "symmetry": "B", "relative_intensity": null, "raman_active": false, "kinetic_energy": "O 85%"}, {"frequency_cm-1": 395, "symmetry": "A (∥ c)", "relative_intensity": 70, "raman_active": true, "kinetic_energy": "O 84%"}, {"frequency_cm-1": 402, "symmetry": "E1 (⊥ c)", "relative_intensity": 73, "raman_active": true, "kinetic_energy": "O 89%"}, {"frequency_cm-1": 442, "symmetry": "E2", "relative_intensity": null, "raman_active": true, "kinetic_energy": "O 94%"}, {"frequency_cm-1": 498, "symmetry": "E1 (⊥ c)", "relative_intensity": 23, "raman_active": true, "kinetic_energy": "O 96%"}, {"frequency_cm-1": 504, "symmetry": "E2", "relative_intensity": null, "raman_active": true, "kinetic_energy": "O 95%"}, {"frequency_cm-1": 546, "symmetry": "A (∥ c)", "relative_intensity": 7, "raman_active": true, "kinetic_energy": "O 99%"}, {"frequency_cm-1": 563, "symmetry": "E2", "relative_intensity": null, "raman_active": true, "kinetic_energy": "O 98%"}, {"frequency_cm-1": 568, "symmetry": "E1 (⊥ c)", "relative_intensity": 0, "raman_active": true, "kinetic_energy": "O 99%"}, {"frequency_cm-1": 573, "symmetry": "A (∥ c)", "relative_intensity": 25, "raman_active": true, "kinetic_energy": "O 98%", "motion": "stretches W–O"}, {"frequency_cm-1": 584, "symmetry": "B", "relative_intensity": null, "raman_active": false, "kinetic_energy": "O 96%", "motion": "stretches W–O"}, {"frequency_cm-1": 600, "symmetry": "E2", "relative_intensity": null, "raman_active": true, "kinetic_energy": "O 92%", "motion": "bends BO₃ groups"}, {"frequency_cm-1": 601, "symmetry": "B", "relative_intensity": null, "raman_active": false, "kinetic_energy": "O 97%"}, {"frequency_cm-1": 616, "symmetry": "E1 (⊥ c)", "relative_intensity": 12, "raman_active": true, "kinetic_energy": "O 91%", "motion": "bends BO₃ groups"}, {"frequency_cm-1": 674, "symmetry": "A (∥ c)", "relative_intensity": 14, "raman_active": true, "kinetic_energy": "B 78%, O 22%", "motion": "bends BO₃ groups"}, {"frequency_cm-1": 695, "symmetry": "E2", "relative_intensity": null, "raman_active": true, "kinetic_energy": "O 93%", "motion": "stretches W–O"}, {"frequency_cm-1": 703, "symmetry": "E1 (⊥ c)", "relative_intensity": 65, "raman_active": true, "kinetic_energy": "O 95%", "motion": "stretches W–O"}, {"frequency_cm-1": 791, "symmetry": "B", "relative_intensity": null, "raman_active": false, "kinetic_energy": "B 79%, O 21%", "motion": "bends BO₃ groups"}, {"frequency_cm-1": 833, "symmetry": "B", "relative_intensity": null, "raman_active": false, "kinetic_energy": "O 99%", "motion": "stretches W–O"}, {"frequency_cm-1": 837, "symmetry": "A (∥ c)", "relative_intensity": 11, "raman_active": true, "kinetic_energy": "O 99%", "motion": "stretches W–O"}, {"frequency_cm-1": 952, "symmetry": "B", "relative_intensity": null, "raman_active": false, "kinetic_energy": "O 100%", "motion": "stretches B–O symmetrically"}, {"frequency_cm-1": 963, "symmetry": "A (∥ c)", "relative_intensity": 0, "raman_active": true, "kinetic_energy": "O 100%", "motion": "stretches B–O symmetrically"}, {"frequency_cm-1": 1289, "symmetry": "E2", "relative_intensity": null, "raman_active": true, "kinetic_energy": "B 72%, O 28%", "motion": "stretches B–O antisymmetrically"}, {"frequency_cm-1": 1344, "symmetry": "E1 (⊥ c)", "relative_intensity": 100, "raman_active": true, "kinetic_energy": "B 74%, O 26%", "motion": "stretches B–O antisymmetrically"}]}, "ground_state": {"method": "r²SCAN", "program": "dft", "energy_above_hull_meV_per_atom": 9, "magnetic_order": "none"}, "notes_on_the_results": {"notes": ["The Born charges, as means over directions and each element's atoms, are 3.95 for Y, 6.28 for W, 2.23 for B and −2.26 for O. A line's dipole needn't follow from the mean Born charges, since their principal values run from 0.98 to 2.85 for B and from −3.99 to −1.08 for O."]}, "run_times": {"this_property": ["r²SCAN DFPT Γ-point phonons, permittivity and Born charges with their ground state (28 atoms, 45 k-points, further k-points of its own for the field's response): 89 s on 16 vCPUs (AMD EPYC)."]}}